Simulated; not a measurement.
{"property": "nucleation of a metal on a surface: a small cluster, flat against heaped", "metal": "Zn", "atoms": 4, "substrate": "monolayer 1T-PtSe₂", "series": ["Zn clusters on monolayer 1T-PtSe₂, by the number of atoms", "Clusters of 4 atoms on monolayer 1T-PtSe₂, by the metal", "Clusters of 4 Zn atoms, by the substrate"], "slab": "It's one free-standing layer. Its cell has 48 atoms.", "method": "Plane-wave PAW DFT, with a dipole correction, a 2×2 k-mesh and 0.03 eV of Gaussian smearing, from which the energies are extrapolated to none. r²SCAN+rVV10 (cutoff 570 eV) chose the structures. PBEsol (420 eV) and rev-vdW-DF2 (420 eV) relaxed those again wherever they give a value, with no wider search. Each of these has its own lattice constant. HSE06+D3(BJ) (420 eV) gives single points on r²SCAN+rVV10's structures. In the DFT code each final energy had a search for lower electronic states with collinear spins, which doesn't try every magnetic order. There is no spin–orbit, zero-point or thermal term, and no vibrations were calculated. The free atom is in each method's lowest state, which needn't be the real atom's.", "search": "The learned potentials PET-MAD-S v1.6.0 and PET-OMat-S v1.0.0 (with D3) and a third one relaxed 450 random, grown and altered starts, and any that split or came within 4.3 Å of its periodic image was dropped. r²SCAN+rVV10 at 450 eV on a 1×1 k-mesh shifted off Γ began to relax 21 of their low structures, and went on with 7, of which 4 had the full settings. A potential also chose some of the relaxations' steps, but every structure here ends on DFT's own forces (at most 0.06 eV/Å, or 0.08 in the other relaxed methods).", "definitions": "A cluster is heaped if an atom sits on top of others, or stands over 1.2 Å above one and clearly further from the slab, so an upright one counts. Any other is called flat, and can be tilted, puckered or even three-dimensional. Either may be a saddle. One under which a bond of the slab has parted counts apart, as reacted. Reactions, alloying and defects weren't searched for. But for their difference, the energies are of the lower of flat and heaped, and a positive binding is a gain.", "known_errors": "This method missed our own marks against measurements. In r²SCAN+rVV10, dimers' binding on metals had a median error of 47% (0.09 eV; always guessing the measured median gives 34%), too strong in 6 of 14, with the right sign in 10 of 11 changes over 0.1 eV. Lone atoms' binding, nearly all on metals, had a median error of 26% (0.53 eV; always guessing the measured median gives 15%), too strong in 21 of 26, with the right sign in 48 of 62 changes over 0.1 eV. Whether the flat cluster of six is the lower gave the observed wetting in 50 of 59 pairs, and wrongly said 'wets' in 9 and 'does not wet' in 0, while guessing that metals alone are wetted gets 50. No nitride, silica or passivated face was among these. A search of twice the effort from another seed, on 25 random pairs of this sort, ended over 0.1 eV lower for 8 of 129 structures and as much higher for 1 (by at most 1.2 eV, or 11% of that one's binding against free atoms). It found 6 forms that the first hadn't, and missed 3. With a denser mesh (and a metal one layer thicker) or a wider sheet, the binding per atom of 12 clusters of four against free atoms moved by at most 0.09 eV (2%). Heaped less flat moved by at most 0.11 eV (10% of its mean size), but for one case whose new search missed the lowest heap, by 2.0 eV.", "doubts": ["Some of these results are doubtful; see the notes after them."], "note": "Its flat form's atoms differ in height by 1.2 Å, so that form isn't a level layer.", "energies_eV": {"heaped less flat, for the whole cluster (positive if flat is lower)": {"r²SCAN+rVV10": 0.08, "PBEsol": 0.2, "rev-vdW-DF2": 0.15, "HSE06+D3(BJ)": 0.13}, "binding per atom, against lone adatoms": {"r²SCAN+rVV10": 0.3, "rev-vdW-DF2": 0.17}, "binding of the last atom, against a lone adatom": {"r²SCAN+rVV10": 0.51, "PBEsol": 0.5}, "energy per atom over the bulk metal": {"r²SCAN+rVV10": 1.05, "PBEsol": 0.96, "rev-vdW-DF2": 0.74}, "binding per atom, against free atoms": {"r²SCAN+rVV10": 0.64, "PBEsol": 0.62, "rev-vdW-DF2": 0.36, "HSE06+D3(BJ)": 0.59}, "binding against two clusters, of 2 and 2 atoms": {"r²SCAN+rVV10": 0.67, "PBEsol": 0.58, "rev-vdW-DF2": 0.38, "HSE06+D3(BJ)": 0.54}}, "agreement_on_the_sign": {"heaped less flat, for the whole cluster (positive if flat is lower)": "all 4 methods agree", "binding per atom, against lone adatoms": "all 4 methods agree"}, "structures_in_r²SCAN+rVV10": {"surface_cell_ang": [[14.74, 0.0], [7.37, 12.76]], "flat": {"shape": "three-dimensional", "raised_atoms": 0, "distances_between_neighbours_ang": [2.48, 2.5, 2.6, 2.78, 2.84], "each_atom's_nearest_in_the_slab_ang": ["Se 2.79, Se 2.96", "Se 2.69, Se 2.79, Se 2.96", "Se 2.69, Se 2.70, Se 2.83", "Se 3.06"], "heights_over_the_clean_slab's_highest_atom_but_H_ang": [2.17, 1.85, 1.77, 2.95], "largest_move_of_a_slab_atom_but_H_ang": 0.09, "bader_charge_e": 0.9, "atoms'_Hirshfeld_moments_muB": [0.0, 0.0, 0.0, 0.0], "moment_of_the_cell_muB": 0.0, "highest_filled_and_lowest_empty_level_on_the_mesh_from_the_vacuum_eV": [-4.37, -4.17], "binding_within_the_cluster_lifted_off_and_frozen_eV": 0.72, "binding_of_that_frozen_cluster_to_the_slab_eV": 1.84, "distance_to_its_periodic_image_ang": 11.3, "atoms_from_its_middle_ang": ["Zn -1.53 0.03 -0.01", "Zn 0.29 2.11 -0.34", "Zn 0.29 -2.11 -0.41", "Zn 0.95 -0.03 0.76"], "nearest_slab_atoms_ang": ["Se -1.45 3.08 -2.14", "Se 0.40 -0.15 -2.25", "Se -1.43 -3.31 -2.11", "Se 2.18 3.05 -2.15", "Se -3.31 -0.18 -2.15", "Se 2.19 -3.31 -2.13", "Pt 0.36 2.01 -3.55"]}, "heaped": {"shape": "planar", "raised_atoms": 1, "distances_between_neighbours_ang": [2.42, 2.43, 2.46], "each_atom's_nearest_in_the_slab_ang": ["Se 2.55, Se 2.77, Se 2.79", "Se 3.50", "Se 2.85", "Se 2.64, Se 2.65, Se 2.98"], "heights_over_the_clean_slab's_highest_atom_but_H_ang": [1.73, 2.94, 2.87, 1.8], "largest_move_of_a_slab_atom_but_H_ang": 0.15, "bader_charge_e": 1.0, "atoms'_Hirshfeld_moments_muB": [0.0, 0.0, 0.0, 0.0], "moment_of_the_cell_muB": 0.0, "highest_filled_and_lowest_empty_level_on_the_mesh_from_the_vacuum_eV": [-4.09, -3.96], "binding_within_the_cluster_lifted_off_and_frozen_eV": 0.0, "binding_of_that_frozen_cluster_to_the_slab_eV": 2.47, "distance_to_its_periodic_image_ang": 9.5, "atoms_from_its_middle_ang": ["Zn 2.93 -1.59 -0.61", "Zn 1.05 -0.68 0.61", "Zn -1.09 0.53 0.54", "Zn -2.89 1.75 -0.54"], "nearest_slab_atoms_ang": ["Se 4.62 -2.58 -2.24", "Se -2.69 3.74 -2.26", "Se -4.52 0.58 -2.27", "Se 2.83 0.59 -2.30", "Se 0.97 -2.62 -2.30", "Se -0.81 0.55 -2.30"]}}, "states_in_HSE06+D3(BJ)": {"flat": {"moment_of_the_cell_muB": 0.0, "highest_filled_and_lowest_empty_level_on_the_mesh_from_the_vacuum_eV": [-4.25, -3.92]}, "heaped": {"moment_of_the_cell_muB": 0.0, "highest_filled_and_lowest_empty_level_on_the_mesh_from_the_vacuum_eV": [-3.91, -3.71]}, "clean slab": {"band_edges_from_the_vacuum_on_a_3x3_mesh_through_Gamma_eV": [-6.08, -4.12]}, "D3's_part_of_heaped_less_flat_which_can_jump_with_coordination_eV": 0.11}, "lone_adatom": {"binding_against_the_free_atom_eV": {"r²SCAN+rVV10": 0.34, "PBEsol": 0.37, "rev-vdW-DF2": 0.19}, "in_r²SCAN+rVV10": {"each_atom's_nearest_in_the_slab_ang": ["Se 2.70, Se 2.70, Se 2.70"], "heights_over_the_clean_slab's_highest_atom_but_H_ang": [1.68], "largest_move_of_a_slab_atom_but_H_ang": 0.09, "bader_charge_e": 0.36, "atoms'_Hirshfeld_moments_muB": [0.0], "moment_of_the_cell_muB": 0.0, "highest_filled_and_lowest_empty_level_on_the_mesh_from_the_vacuum_eV": [-5.06, -4.25]}}, "free_atom's_unpaired_electrons": {"r²SCAN+rVV10": 0.0, "PBEsol": 0.0, "rev-vdW-DF2": 0.0, "HSE06+D3(BJ)": 0.0}, "bulk_metal_cohesive_energy_eV": {"r²SCAN+rVV10": 1.69, "PBEsol": 1.58, "rev-vdW-DF2": 1.1}, "clean_slab_in_r²SCAN+rVV10": {"band_edges_from_the_vacuum_on_a_3x3_mesh_through_Gamma_eV": [-5.95, -4.36]}, "other_runs": "Those of the lone adatom, the clean slab and the other references are in this pair's record of two atoms, and each smaller cluster's in its own.", "notes_on_the_results": {"doubts": ["The program questioned the state or energy of the heaped cluster in HSE06+D3(BJ) (gap_may_close)."]}, "run_times": ["relaxations with a learned potential, and not DFT, 5 runs (52 atoms): 1 to 8 s each on one shared H100.", "search for a cluster's structures on the learned potential PET-MAD-S v1.6.0 (52 atoms): 323 s on 8 vCPUs (AMD EPYC).", "search for a cluster's structures on the learned potential PET-OMat-S v1.0.0 (52 atoms): 129 s on 8 vCPUs (Intel Xeon).", "r²SCAN+rVV10 points of a first look at a cluster, in the DFT code, 7 runs (52 atoms): 11 to 14 s each on one H100.", "r²SCAN+rVV10 points of a first look at a cluster (first steps chosen on PET-MAD-S v1.6.0, corrected to them), in the DFT code, 5 runs (52 atoms): 19 to 27 s each on one H100.", "r²SCAN+rVV10 points of a first look at a cluster (first steps chosen on PET-OMat-S v1.0.0, corrected to them), in the DFT code, 9 runs (52 atoms): 17 to 24 s each on one H100.", "r²SCAN+rVV10 points that relax a cluster (first steps chosen on PET-OMat-S v1.0.0, corrected to them), in the DFT code, 4 runs (52 atoms): 14 to 22 s each on one H100.", "r²SCAN+rVV10 points that relax a cluster, in the DFT code, 3 runs (52 atoms): 14 to 17 s each on one H100.", "r²SCAN+rVV10 points that relax a cluster, with the search for lower states, in the DFT code, 2 runs (52 atoms): 38 to 41 s each on one H100.", "r²SCAN+rVV10 points that relax a cluster, with the search for lower states (first steps chosen on PET-OMat-S v1.0.0, corrected to them), in the DFT code, 2 runs (52 atoms): 58 to 62 s each on one H100.", "PBEsol points that relax a cluster, with the search for lower states (first steps chosen on PET-OMat-S v1.0.0, corrected to them), in the DFT code, 2 runs (52 atoms): 21 to 34 s each on one H100.", "rev-vdW-DF2 points that relax a cluster, with the search for lower states (first steps chosen on PET-OMat-S v1.0.0, corrected to them), in the DFT code, 2 runs (52 atoms): 24 to 28 s each on one H100.", "HSE06+D3(BJ) single point of a cluster on its slab, with the search for lower states, in the DFT code, 2 runs (52 atoms): 52 to 138 s each on one H100.", "r²SCAN+rVV10 single points of a cluster lifted off its slab, with the search for lower states, in the DFT code, 2 runs (4 atoms): 11 to 17 s each on one H100."]}